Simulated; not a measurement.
{"series": "The (112) films of TaP (TaAs type) whose faces are the two unlike sides of one cut, with the upper ending in Ta", "what_changes": "the thickness", "about": "These values are gathered from the members' own records, and the series may have further members that aren't given here. A pair of members is compared in the methods that have both. The methods disagree on it if two put it in opposite orders, each by more than any stated margin, and it's otherwise too close to tell if one is within that margin. Signs are counted likewise. A percentage is null where the mean size is within the margin. Agreement between methods doesn't show that they're right.", "quantities": [{"quantity": "the ballistic conductance per area along [1-10], in 1/(fΩ m²)", "methods_and_checks": ["Plane-wave DFT in VASP, for perfect, free-standing cuts through the crystal, relaxed in r²SCAN in their shortest repeat, and scaled to each other method's lattice. PBEsol+SOC has spin–orbit coupling. Sizes are nominal. The ballistic conductance counts the open channels at 300 K, and isn't a resistivity. It hasn't been checked against measurements."], "members": [{"member": "0.43 nm, of Ta4P4", "note": "In r²SCAN it has a gap, so only thermal carriers conduct, and their number is very unsure, as these functionals usually underestimate gaps. The work function is then counted from within that gap. In PBEsol, RPBE and PBEsol+SOC the conductance changes by over half within 0.1 eV of the chemical potential, so a small error in the levels would move it much.", "r²SCAN": 0.0226, "PBEsol": 0.0622, "RPBE": 0.0505, "PBEsol+SOC": 0.0668}, {"member": "0.65 nm, of Ta6P6", "note": "It has moments in r²SCAN, unlike the bulk in these runs. r²SCAN tends to overestimate a metal's moments, so they may be too large or spurious. The methods differ by over half on the largest moment, which is part of their spread.", "r²SCAN": 0.207, "PBEsol": 0.425, "RPBE": 0.382, "PBEsol+SOC": 0.413}, {"member": "1.09 nm, of Ta10P10", "note": "It has moments in r²SCAN, unlike the bulk in these runs. r²SCAN tends to overestimate a metal's moments, so they may be too large or spurious. The methods differ by over half on the largest moment, which is part of their spread.", "r²SCAN": 0.159, "PBEsol": 0.271, "RPBE": 0.242, "PBEsol+SOC": 0.252}, {"member": "1.74 nm, of Ta16P16", "note": "It has moments in r²SCAN, unlike the bulk in these runs. r²SCAN tends to overestimate a metal's moments, so they may be too large or spurious. The methods differ by over half on the largest moment, which is part of their spread.", "r²SCAN": 0.134, "PBEsol": 0.17, "RPBE": 0.147, "PBEsol+SOC": 0.158}, {"member": "3.04 nm, of Ta28P28", "note": "It has moments in r²SCAN, unlike the bulk in these runs. r²SCAN tends to overestimate a metal's moments, so they may be too large or spurious. The methods differ by over half on the largest moment, which is part of their spread.", "r²SCAN": 0.0978, "PBEsol": 0.114, "RPBE": 0.102, "PBEsol+SOC": 0.107}], "agreement": {"margin": 0.002, "all methods": {"on_each_member's_sign": {"agree": 5, "disagree": 0}, "on_each_pair's_order": {"agree": 10, "disagree": 0}}, "PBEsol against r²SCAN": {"on_each_member's_sign": {"agree": 5, "disagree": 0}, "on_each_pair's_order": {"agree": 10, "disagree": 0}, "mean_difference": 0.0844, "mean_absolute_difference_as_percent_of_the_mean_size": 68.0, "mean_absolute_difference_in_changes_between_members_as_percent_of_their_mean_size": 111.5}, "RPBE against r²SCAN": {"on_each_member's_sign": {"agree": 5, "disagree": 0}, "on_each_pair's_order": {"agree": 10, "disagree": 0}, "mean_difference": 0.0606, "mean_absolute_difference_as_percent_of_the_mean_size": 48.9, "mean_absolute_difference_in_changes_between_members_as_percent_of_their_mean_size": 95.7}, "PBEsol+SOC against r²SCAN": {"on_each_member's_sign": {"agree": 5, "disagree": 0}, "on_each_pair's_order": {"agree": 10, "disagree": 0}, "mean_difference": 0.0753, "mean_absolute_difference_as_percent_of_the_mean_size": 60.7, "mean_absolute_difference_in_changes_between_members_as_percent_of_their_mean_size": 107.6}}}, {"quantity": "the ballistic conductance per area along [11-1], in 1/(fΩ m²)", "methods_and_checks": ["Plane-wave DFT in VASP, for perfect, free-standing cuts through the crystal, relaxed in r²SCAN in their shortest repeat, and scaled to each other method's lattice. PBEsol+SOC has spin–orbit coupling. Sizes are nominal. The ballistic conductance counts the open channels at 300 K, and isn't a resistivity. It hasn't been checked against measurements."], "members": [{"member": "0.43 nm, of Ta4P4", "note": "In r²SCAN it has a gap, so only thermal carriers conduct, and their number is very unsure, as these functionals usually underestimate gaps. The work function is then counted from within that gap. In PBEsol, RPBE and PBEsol+SOC the conductance changes by over half within 0.1 eV of the chemical potential, so a small error in the levels would move it much.", "PBEsol+SOC": 0.0724}, {"member": "0.65 nm, of Ta6P6", "note": "It has moments in r²SCAN, unlike the bulk in these runs. r²SCAN tends to overestimate a metal's moments, so they may be too large or spurious. The methods differ by over half on the largest moment, which is part of their spread.", "r²SCAN": 0.17, "PBEsol": 0.311, "RPBE": 0.325, "PBEsol+SOC": 0.295}, {"member": "1.09 nm, of Ta10P10", "note": "It has moments in r²SCAN, unlike the bulk in these runs. r²SCAN tends to overestimate a metal's moments, so they may be too large or spurious. The methods differ by over half on the largest moment, which is part of their spread.", "r²SCAN": 0.227, "PBEsol": 0.175, "RPBE": 0.169, "PBEsol+SOC": 0.162}, {"member": "1.74 nm, of Ta16P16", "note": "It has moments in r²SCAN, unlike the bulk in these runs. r²SCAN tends to overestimate a metal's moments, so they may be too large or spurious. The methods differ by over half on the largest moment, which is part of their spread.", "r²SCAN": 0.162, "PBEsol": 0.137, "RPBE": 0.14, "PBEsol+SOC": 0.13}, {"member": "3.04 nm, of Ta28P28", "note": "It has moments in r²SCAN, unlike the bulk in these runs. r²SCAN tends to overestimate a metal's moments, so they may be too large or spurious. The methods differ by over half on the largest moment, which is part of their spread.", "r²SCAN": 0.108, "PBEsol": 0.0997, "RPBE": 0.102, "PBEsol+SOC": 0.0983}]}, {"quantity": "the excess energy over the bulk and any surplus element, for the nominal surface, as a mean of both faces, in J/m²", "methods_and_checks": ["Plane-wave DFT in VASP, for perfect, free-standing cuts through the crystal, relaxed in r²SCAN in their shortest repeat, and scaled to each other method's lattice. PBEsol+SOC has spin–orbit coupling. Sizes are nominal. The ballistic conductance counts the open channels at 300 K, and isn't a resistivity. It hasn't been checked against measurements."], "members": [{"member": "0.43 nm, of Ta4P4", "note": "In r²SCAN it has a gap, so only thermal carriers conduct, and their number is very unsure, as these functionals usually underestimate gaps. The work function is then counted from within that gap. In PBEsol, RPBE and PBEsol+SOC the conductance changes by over half within 0.1 eV of the chemical potential, so a small error in the levels would move it much.", "r²SCAN": 1.95, "PBEsol": 2.19, "RPBE": 1.68}, {"member": "0.65 nm, of Ta6P6", "note": "It has moments in r²SCAN, unlike the bulk in these runs. r²SCAN tends to overestimate a metal's moments, so they may be too large or spurious. The methods differ by over half on the largest moment, which is part of their spread.", "r²SCAN": 2.35, "PBEsol": 2.56, "RPBE": 2.06}, {"member": "1.09 nm, of Ta10P10", "note": "It has moments in r²SCAN, unlike the bulk in these runs. r²SCAN tends to overestimate a metal's moments, so they may be too large or spurious. The methods differ by over half on the largest moment, which is part of their spread.", "r²SCAN": 2.34, "PBEsol": 2.54, "RPBE": 2.04}, {"member": "1.74 nm, of Ta16P16", "note": "It has moments in r²SCAN, unlike the bulk in these runs. r²SCAN tends to overestimate a metal's moments, so they may be too large or spurious. The methods differ by over half on the largest moment, which is part of their spread.", "r²SCAN": 2.35, "PBEsol": 2.55, "RPBE": 2.05}, {"member": "3.04 nm, of Ta28P28", "note": "It has moments in r²SCAN, unlike the bulk in these runs. r²SCAN tends to overestimate a metal's moments, so they may be too large or spurious. The methods differ by over half on the largest moment, which is part of their spread.", "r²SCAN": 2.35, "PBEsol": 2.55, "RPBE": 2.05}], "agreement": {"margin": 0.03, "all methods": {"on_each_member's_sign": {"agree": 5, "disagree": 0}, "on_each_pair's_order": {"agree": 4, "disagree": 0, "too_close_to_tell": 6}}, "PBEsol against r²SCAN": {"on_each_member's_sign": {"agree": 5, "disagree": 0}, "on_each_pair's_order": {"agree": 4, "disagree": 0, "too_close_to_tell": 6}, "mean_difference": 0.21, "mean_absolute_difference_as_percent_of_the_mean_size": 9.3, "mean_absolute_difference_in_changes_between_members_as_percent_of_their_mean_size": 11.1}, "RPBE against r²SCAN": {"on_each_member's_sign": {"agree": 5, "disagree": 0}, "on_each_pair's_order": {"agree": 4, "disagree": 0, "too_close_to_tell": 6}, "mean_difference": -0.292, "mean_absolute_difference_as_percent_of_the_mean_size": 12.9, "mean_absolute_difference_in_changes_between_members_as_percent_of_their_mean_size": 8.6}}}]}